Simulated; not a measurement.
{"material": "Pnma Ca₂GeO₄(100) on P-3m1 SrMg₂As₂(10-11)", "family": "junctions of semiconductors and insulators", "design": {"substrate": "SrMg2As2", "film": "Ca2GeO4", "fit": 1}, "method": "One abrupt interface between two stoichiometric slabs in vacuum, at 0 K, with the film strained to the substrate. Indices are on the axes of each space group's standard setting. Each crystal was relaxed beforehand in r²SCAN+rVV10 in VASP. The learned potential PET-MAD ranked its faces and endings, and with D3 chose the arrangement, and but for magnetic metals and some other magnets set the film's thinning and inner displacements and each slab's far face, which DFT holds as they are. r²SCAN+rVV10 in our DFT code (PAW, 480 eV, dipole correction) relaxed up to 6 Å on each side of the interface, and the same atoms of each slab alone, for up to three pairs of endings. The values are those of the pair with the highest work of separation less the cost of its two cuts, which is the potential's less what the bare slabs gain in DFT. Band edges are those of the unstrained bulk crystals in HSE06, plus any spin–orbit shift from r²SCAN in VASP, lined up by the atoms' potentials in each slab's middle, and followed to the interface along any field there.", "check_against_measurements": {"summary": "The valence offsets were compared with published measurements on 103 pairs, whatever face was measured, and the conduction offsets on 40, many of them derived from measured gaps. They were 0.91 and 0.93 eV off (root mean square). Half of the valence offsets were within 0.38 eV, but 19 missed by over 1 eV, and the worst by 3.9 eV. Sorted afterwards, those with a face that is said to be made neutral by a partly filled plane, or with a warning of a field, did no better than predicting no change, and those with a gap of over 6 eV were about 1.2 eV off. The work and the dipole are unchecked. About a fifth of the library was added after this comparison: most of its magnets, ordered alloys and semimetals, every crystal of over 24 atoms, and those with Pr, Nd or a noble gas.", "properties": {"valence offset": {"bar": "missed, with a mean error in a change of 0.92 eV, against a bar of 0.35 and 1.76 for predicting no change", "least_change_taken_as_resolved": "0.95 eV"}, "conduction offset": {"bar": "missed, with a mean error in a change of 0.70 eV, against a bar of 0.35 and 1.42 for predicting no change", "least_change_taken_as_resolved": "0.95 eV"}}}, "warnings": ["Only those faces of Ca₂GeO₄ that have small cells were tried, so it may have one of lower energy.", "Nothing tests how far the two crystals would react in time, or whether this interface could be grown. Other faces, endings or oxygen contents can give very different values."], "caution": "Some of these results are doubtful; see the notes after them.", "substrate": {"formula": "SrMg2As2", "space_group": "P-3m1", "lattice_lengths_A": [4.402, 4.402, 7.389], "face": "(10-11)", "cells_in_the_ending": 1, "outer_planes_before_relaxing": "Mg, SrAs at 0.9 Å, As at 1.2 Å, Mg at 2.0 Å", "on_the_relaxed_bare_face": "each element's outermost atom lies at a depth of 0.0 Å for Mg, 0.4 Å for As and 0.7 Å for Sr", "hse06_gap_eV": 1.86, "r2scan_rvv10_gap_without_spin_orbit_coupling_eV": 1.7, "spin_orbit_coupling_included": true, "bare_ionisation_energy_eV": 4.01, "bare_electron_affinity_eV": 2.15}, "film": {"formula": "Ca2GeO4", "space_group": "Pnma", "lattice_lengths_A": [11.354, 6.769, 5.237], "face": "(100)", "cells_in_the_ending": 1, "outer_planes_before_relaxing": "Ca, O₂ at 0.6 Å, GeO at 1.4 Å, O at 2.0 Å", "on_the_relaxed_bare_face": "each element's outermost atom lies at a depth of 0.0 Å for Ca, 0.3 Å for O and 1.0 Å for Ge", "note": "The lattice lengths are the unstrained crystal's, and the bare levels the strained film's.", "hse06_gap_eV": 5.45, "r2scan_rvv10_gap_without_spin_orbit_coupling_eV": 4.23, "spin_orbit_coupling_included": true, "bare_ionisation_energy_eV": 5.8, "bare_electron_affinity_eV": 0.35}, "fit": "2 cells of Ca₂GeO₄(100) on 2 of SrMg₂As₂(10-11), with [011] along [2-1-1-3], in 73.2 Å² and 172 atoms; the film is strained by +2.9% and +0.4% in the plane and −1.6% along its normal", "values": {"valence_offset_eV": -3.54, "conduction_offset_eV": 0.06, "work_of_separation_J_per_m2": 0.84, "shortest_distance_across_A": 2.04, "interface_dipole_eV": -1.75, "alignment": "between types I and II, as the two conduction edges are nearly level"}, "standard_errors": {}, "definitions": {"valence_offset_eV": "The film's valence edge less the substrate's.", "conduction_offset_eV": "The film's conduction edge less the substrate's.", "work_of_separation_J_per_m2": "The energy to part the interface into two relaxed slabs, with the film still strained.", "shortest_distance_across_A": "The shortest distance between an atom of the substrate and one of the film.", "interface_dipole_eV": "How far joining raises the film's levels against the substrate's, from where a common vacuum level puts them."}, "search": ["the learned potential PET-MAD, with D3's dispersion, relaxed 32 placings, and has a work of separation of 0.90 J/m² for this one", "SrMg₂As₂ ends, before relaxing and in one cell of its face, in Mg, SrAs at 0.9 Å, As at 1.2 Å, Mg at 2.0 Å", "Ca₂GeO₄ ends, before relaxing and in one cell of its face, in Ca, O₂ at 0.6 Å, GeO at 1.4 Å, O at 2.0 Å"], "other_endings": [], "bonding": "shortest distance across 2.04 Å (O–Mg, the film's atom first); contacts within 1.17 times their covalent radii and 0.7 Å of both atoms' shortest: O–Mg 2.7 per nm² at 2.04–2.26 Å, O–Sr 2.7 per nm² at 2.55–2.88 Å, Ca–As 2.7 per nm² at 2.89–2.98 Å, Ca–Mg 1.4 per nm² at 3.41 Å", "structure": {"cell_A": [[2.201, 8.314, 0.0], [-8.804, 0.0, 0.0], [0.0, 0.0, 56.0]], "symbols": "Mg As Sr As Mg Mg As Sr As Mg Mg As Sr As Mg Mg As Sr As Mg Mg As Sr As Mg Mg As Sr As Mg Mg As Sr As Mg Mg As Sr As Mg Mg As Sr As Mg Mg As Sr As Mg Mg As Sr As Mg Mg As Sr As Mg Ca O O Ge O O Ca Ca O O Ge O O Ca Ca O O Ge O O Ca Ca O O Ge O O Ca Ca O O Ge O O Ca Ca O O Ge O O Ca Ca O O Ge O O Ca Ca O O Ge O O Ca Ca O O Ge O O Ca Ca O O Ge O O Ca Ca O O Ge O O Ca Ca O O Ge O O Ca Ca O O Ge O O Ca Ca O O Ge O O Ca Ca O O Ge O O Ca Ca O O Ge O O Ca", "substrate_atoms": 60, "positions_from_the_learned_potential_A": [[-2.2, 4.29, 7.35], [-4.4, 5.59, 7.76], [-2.2, 7.93, 8.03], [-2.2, 1.86, 8.26], [-4.4, 3.1, 9.1], [-4.4, 6.01, 10.41], [-2.2, 7.33, 11.15], [-2.2, 1.33, 11.43], [-4.4, 3.62, 11.7], [-2.2, 4.93, 12.42], [-2.2, 7.78, 13.81], [-2.2, 0.76, 14.57], [-4.4, 3.07, 14.81], [-2.2, 5.38, 15.05], [-4.4, 6.68, 15.81], [-2.2, 1.21, 17.19], [-4.4, 2.51, 17.95], [-2.2, 4.82, 18.19], [-4.4, 7.12, 18.43], [-4.4, 0.11, 19.19], [-4.4, 2.96, 20.58], [-2.18, 4.25, 21.36], [-4.36, 6.53, 21.59], [-4.41, 0.57, 21.84], [-2.19, 1.81, 22.57], [-1.97, 4.75, 24.04], [-4.43, 5.82, 24.64], [-2.42, 8.12, 25.73], [-2.05, 2.29, 25.15], [-4.38, 3.17, 24.7], [-6.6, 4.29, 7.35], [-0.0, 5.59, 7.76], [-6.6, 7.93, 8.03], [-6.6, 1.86, 8.26], [-0.0, 3.1, 9.1], [-0.0, 6.01, 10.41], [-6.6, 7.33, 11.15], [-6.6, 1.33, 11.43], [-0.0, 3.62, 11.7], [-6.6, 4.93, 12.42], [-6.6, 7.78, 13.81], [-6.6, 0.76, 14.57], [-0.0, 3.07, 14.81], [-6.6, 5.38, 15.05], [0.0, 6.68, 15.81], [-6.6, 1.21, 17.19], [0.0, 2.51, 17.95], [-6.6, 4.82, 18.19], [-0.0, 7.12, 18.43], [0.0, 0.11, 19.19], [-0.0, 2.96, 20.58], [-6.62, 4.27, 21.31], [-0.04, 6.59, 21.6], [0.01, 0.53, 21.76], [-6.61, 1.84, 22.56], [-6.8, 4.72, 23.93], [0.03, 6.16, 24.91], [-6.52, 8.27, 24.71], [-6.7, 2.28, 25.2], [0.35, 4.01, 26.45], [-5.91, 0.97, 48.65], [-7.99, 0.48, 48.32], [0.68, 6.97, 48.33], [-6.56, 7.37, 47.61], [-5.47, 6.05, 47.34], [-2.77, 8.18, 47.07], [-0.48, 8.13, 46.56], [-3.32, 6.0, 46.53], [1.73, 8.0, 46.01], [-6.57, 1.86, 45.61], [-5.47, 0.51, 45.44], [-3.92, 7.37, 44.68], [-3.9, 0.75, 44.7], [-6.22, 6.99, 44.15], [-7.3, 2.82, 43.46], [-8.28, 0.75, 42.85], [0.5, 7.33, 42.86], [-1.06, 0.49, 42.08], [-5.48, 6.0, 42.01], [-2.58, 7.9, 41.53], [-4.33, 1.81, 41.0], [-4.88, 8.05, 41.0], [1.63, 8.2, 40.47], [-6.48, 1.78, 39.99], [-2.09, 7.3, 39.92], [-3.67, 7.03, 39.16], [-3.65, 0.45, 39.15], [-4.65, 4.96, 38.54], [-5.75, 0.81, 37.87], [-8.06, 0.45, 37.27], [0.73, 7.03, 37.26], [-6.49, 7.3, 36.5], [-5.38, 5.94, 36.43], [-2.77, 8.2, 35.94], [-0.48, 8.05, 35.42], [-3.23, 5.97, 35.41], [1.82, 7.9, 34.89], [-6.58, 1.84, 34.4], [-5.47, 0.49, 34.33], [-3.9, 7.33, 33.56], [-3.88, 0.75, 33.57], [-6.21, 6.98, 32.96], [-7.29, 2.82, 32.31], [-8.29, 0.75, 31.68], [0.48, 7.38, 31.68], [-1.05, 0.5, 30.92], [-5.48, 6.01, 30.79], [-2.66, 7.95, 30.42], [-4.4, 1.82, 29.9], [-4.89, 8.08, 29.82], [1.63, 8.23, 29.28], [-6.53, 1.84, 29.17], [-2.15, 7.29, 28.86], [-3.65, 6.96, 27.99], [-3.68, 0.38, 28.02], [-4.75, 5.05, 27.5], [-0.41, 5.13, 48.65], [-2.49, 4.64, 48.32], [-4.82, 2.81, 48.33], [-3.26, 3.21, 47.61], [-2.17, 1.89, 47.34], [0.53, 4.02, 47.07], [-5.99, 3.98, 46.56], [-0.02, 1.84, 46.53], [-3.77, 3.84, 46.01], [-1.06, 6.02, 45.61], [0.03, 4.66, 45.44], [-0.62, 3.22, 44.68], [-7.2, 4.91, 44.7], [-2.92, 2.83, 44.15], [-1.8, 6.98, 43.46], [-2.78, 4.91, 42.85], [-5.0, 3.18, 42.86], [-4.36, 4.64, 42.08], [-2.18, 1.84, 42.01], [0.72, 3.74, 41.53], [1.17, 5.97, 41.0], [-1.58, 3.89, 41.0], [-3.87, 4.04, 40.47], [-0.98, 5.94, 39.99], [-7.59, 3.14, 39.92], [-0.37, 2.88, 39.16], [-6.96, 4.61, 39.15], [-1.35, 0.81, 38.54], [-0.25, 4.96, 37.87], [-2.56, 4.61, 37.27], [-4.77, 2.88, 37.26], [-3.19, 3.14, 36.5], [-2.08, 1.79, 36.43], [0.53, 4.04, 35.94], [-5.98, 3.89, 35.42], [0.07, 1.81, 35.41], [-3.68, 3.74, 34.89], [-1.08, 6.0, 34.4], [0.04, 4.64, 34.33], [-0.6, 3.18, 33.56], [-7.18, 4.91, 33.57], [-2.9, 2.82, 32.96], [-1.81, 6.97, 32.31], [-2.8, 4.91, 31.68], [-5.0, 3.21, 31.7], [-4.38, 4.66, 30.92], [-2.15, 1.86, 30.71], [0.69, 3.87, 30.46], [1.12, 6.03, 29.82], [-1.57, 3.99, 29.91], [-3.88, 4.03, 29.29], [-1.03, 5.99, 29.07], [-7.56, 3.19, 28.93], [-0.29, 2.95, 28.06], [-6.95, 4.58, 27.99], [-1.63, 1.17, 27.77]], "relaxed_positions_A": [[-2.2, 4.29, 7.35], [-4.4, 5.59, 7.76], [-2.2, 7.93, 8.03], [-2.2, 1.86, 8.26], [-4.4, 3.1, 9.1], [-4.4, 6.01, 10.41], [-2.2, 7.33, 11.15], [-2.2, 1.33, 11.43], [-4.4, 3.62, 11.7], [-2.2, 4.93, 12.42], [-2.2, 7.78, 13.81], [-2.2, 0.76, 14.57], [-4.4, 3.07, 14.81], [-2.2, 5.38, 15.05], [-4.4, 6.68, 15.81], [-2.2, 1.21, 17.19], [-4.4, 2.51, 17.95], [-2.2, 4.82, 18.19], [-4.4, 7.12, 18.43], [-4.4, 0.11, 19.19], [-4.4, 2.96, 20.58], [-2.17, 4.26, 21.38], [-4.36, 6.53, 21.59], [-4.4, 0.57, 21.86], [-2.18, 1.82, 22.58], [-1.95, 4.76, 24.06], [-4.42, 5.83, 24.67], [-2.43, 8.13, 25.74], [-2.03, 2.29, 25.16], [-4.36, 3.18, 24.71], [-6.6, 4.29, 7.35], [-0.0, 5.59, 7.76], [-6.6, 7.93, 8.03], [-6.6, 1.86, 8.26], [-0.0, 3.1, 9.1], [-0.0, 6.01, 10.41], [-6.6, 7.33, 11.15], [-6.6, 1.33, 11.43], [-0.0, 3.62, 11.7], [-6.6, 4.93, 12.42], [-6.6, 7.78, 13.81], [-6.6, 0.76, 14.57], [0.0, 3.07, 14.81], [-6.6, 5.38, 15.05], [0.0, 6.68, 15.81], [-6.6, 1.21, 17.19], [0.0, 2.51, 17.95], [-6.6, 4.82, 18.19], [0.0, 7.12, 18.43], [0.0, 0.11, 19.19], [0.0, 2.96, 20.58], [-6.63, 4.27, 21.34], [-0.03, 6.6, 21.6], [0.02, 0.53, 21.77], [-6.6, 1.85, 22.57], [-6.8, 4.72, 23.96], [0.04, 6.17, 24.97], [-6.5, 8.28, 24.7], [-6.67, 2.27, 25.23], [0.31, 3.96, 26.46], [-5.93, 0.95, 48.66], [-8.01, 0.46, 48.33], [0.66, 6.95, 48.34], [-6.58, 7.35, 47.62], [-5.49, 6.03, 47.35], [-2.79, 8.16, 47.07], [-0.5, 8.11, 46.57], [-3.34, 5.97, 46.54], [1.71, 7.97, 46.02], [-6.59, 1.84, 45.62], [-5.49, 0.49, 45.45], [-3.94, 7.35, 44.69], [-3.92, 0.73, 44.71], [-6.24, 6.97, 44.16], [-7.32, 2.8, 43.47], [-8.3, 0.73, 42.86], [0.48, 7.31, 42.87], [-1.08, 0.46, 42.09], [-5.5, 5.98, 42.02], [-2.6, 7.88, 41.54], [-4.35, 1.79, 41.01], [-4.9, 8.03, 41.01], [1.61, 8.18, 40.48], [-6.5, 1.76, 40.0], [-2.11, 7.27, 39.93], [-3.69, 7.01, 39.17], [-3.67, 0.43, 39.16], [-4.67, 4.94, 38.55], [-5.77, 0.78, 37.88], [-8.08, 0.43, 37.28], [0.71, 7.01, 37.27], [-6.51, 7.27, 36.51], [-5.4, 5.92, 36.44], [-2.79, 8.18, 35.95], [-0.5, 8.03, 35.43], [-3.25, 5.95, 35.42], [1.8, 7.88, 34.9], [-6.6, 1.82, 34.41], [-5.48, 0.46, 34.34], [-3.92, 7.31, 33.57], [-3.9, 0.73, 33.58], [-6.23, 6.96, 32.97], [-7.31, 2.79, 32.3], [-8.32, 0.73, 31.72], [0.47, 7.36, 31.71], [-1.07, 0.49, 30.95], [-5.5, 6.0, 30.82], [-2.69, 7.96, 30.45], [-4.42, 1.82, 29.89], [-4.91, 8.06, 29.85], [1.62, 8.21, 29.31], [-6.57, 1.84, 29.26], [-2.17, 7.28, 28.89], [-3.68, 6.95, 28.04], [-3.69, 0.37, 28.05], [-4.81, 5.07, 27.52], [-0.43, 5.11, 48.66], [-2.51, 4.62, 48.33], [-4.84, 2.79, 48.34], [-3.28, 3.19, 47.62], [-2.19, 1.87, 47.35], [0.51, 4.0, 47.07], [-6.0, 3.95, 46.57], [-0.04, 1.82, 46.54], [-3.79, 3.82, 46.02], [-1.08, 5.99, 45.62], [0.01, 4.64, 45.45], [-0.63, 3.2, 44.69], [-7.22, 4.89, 44.71], [-2.94, 2.81, 44.16], [-1.82, 6.96, 43.47], [-2.8, 4.88, 42.86], [-5.02, 3.15, 42.87], [-4.38, 4.62, 42.09], [-2.2, 1.82, 42.02], [0.7, 3.72, 41.54], [1.15, 5.95, 41.01], [-1.6, 3.87, 41.01], [-3.89, 4.02, 40.48], [-1.0, 5.92, 40.0], [-7.61, 3.12, 39.93], [-0.39, 2.86, 39.17], [-6.98, 4.58, 39.16], [-1.37, 0.79, 38.55], [-0.27, 4.94, 37.88], [-2.57, 4.58, 37.28], [-4.79, 2.85, 37.27], [-3.21, 3.12, 36.51], [-2.1, 1.76, 36.44], [0.51, 4.02, 35.95], [-6.0, 3.87, 35.43], [0.05, 1.79, 35.42], [-3.7, 3.72, 34.9], [-1.09, 5.98, 34.41], [0.02, 4.62, 34.34], [-0.62, 3.15, 33.57], [-7.2, 4.88, 33.58], [-2.92, 2.8, 32.97], [-1.82, 6.95, 32.3], [-2.83, 4.89, 31.71], [-5.02, 3.2, 31.73], [-4.4, 4.64, 30.94], [-2.17, 1.84, 30.75], [0.63, 3.87, 30.5], [1.09, 6.01, 29.84], [-1.61, 3.97, 29.9], [-3.92, 4.02, 29.31], [-1.06, 5.99, 29.13], [-7.6, 3.17, 28.97], [-0.33, 2.92, 28.09], [-6.99, 4.56, 28.04], [-1.63, 1.1, 27.76]], "largest_force_eV_per_A": 0.052}, "notes_on_the_results": {"warnings": ["The joined cell has rearranged, moving an atom of Mg in SrMg₂As₂ by 1.3 Å, and another search could end elsewhere."]}, "run_times": ["structure search with the learned potential PET-MAD and D3 (172 atoms): 269 s on 16 vCPUs (AMD EPYC).", "r²SCAN+rVV10 potentials and edges of a bulk crystal in our DFT code, 2 runs (5 to 28 atoms): 5 to 8 s each on 16 vCPUs (AMD EPYC).", "HSE06 band edges of a bulk crystal in our DFT code (5 atoms): 12 s on 16 vCPUs (AMD EPYC).", "HSE06 band edges of a bulk crystal in our DFT code (28 atoms): 22 s on 60 vCPUs (AMD EPYC).", "r²SCAN+rVV10 relaxation of a slab in our DFT code, 3 runs (60 to 172 atoms): 47 to 1,230 s each on 16 vCPUs (Intel Xeon).", "r²SCAN+rVV10 single point of a slab in our DFT code, 3 runs (60 to 172 atoms): 143 to 1,193 s each on 16 vCPUs (Intel Xeon)."]}